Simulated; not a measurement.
{"formula": "Rb2ReH9", "space_group": "P-62m", "property": "orbital make-up of the electronic states", "method": {"name": "r²SCAN, with Löwdin's projections of the states", "program": "our DFT code", "known_error": "In our tests on 61 crystals, our DFT code and VASP agreed within 0.05 eV on a centre and 1 point on a share nine times in ten, but another choice of orbitals often changes a share by 10 to 60% of itself, and typically moves a centre by 0.1 eV, or by 0.3 for an early metal's d and 0.7 for a metal's p."}, "notes": ["Our DFT code projects the states on free atoms' orbitals, made orthogonal by Löwdin's method, and our own script averages over energy, so counts and shares are approximate.", "A shell's centre is the mean energy of the middle 80% of its filled states, over all its element's atoms, and its marks are the means around their 10% and 90% points. Its count includes its share of the bonds, so a formally empty shell has one too.", "Energies are from the valence-band top, and states are counted down to −12 eV, or −17 for Rb 4p. A shell may have gaps between its marks, so its centre is a mean and needn't be a level. Weight in a distant band can pull a mark far out, and the centre too.", "The shares of the highest filled and the lowest empty state are means over any states that are degenerate with them. Those within 0.3 eV can differ, since a flatter band nearby can outweigh that state.", "These states are calculated without spin–orbit coupling, which would split Rb 4p and Re 5d.", "The remaining notes are on the crystal's structure and ground state.", "The gap in r²SCAN is typically 20 to 30% too narrow, by our tests.", "With spin–orbit coupling a gap in r²SCAN is usually too narrow, so it needn't be nearer the real one than the gap without."], "caution": "Some of these results are doubtful; see the notes after them.", "structure": {"cell": {"a": 9.926, "c": 5.744}, "sites": [["Rb", "3f", 0.4094, 0, 0], ["Rb", "3g", 0.7378, 0, 0.5], ["Re", "1a", 0, 0, 0], ["Re", "2d", "1/3", "2/3", 0.5], ["H", "3f", 0.8313, 0, 0], ["H", "6i", 0.1216, 0, 0.2071], ["H", "6k", 0.1498, 0.519, 0.5], ["H", "12l", 0.2291, 0.6924, 0.2873]], "relaxed_in": "r²SCAN", "starting_structure": "a guess, made by putting other elements into another crystal's structure, and relaxing or resizing it with learned potentials"}, "values": {"filled_shells": {"Rb 4p": {"electrons_per_atom": 6.0, "centre_eV": -8.74, "lower_mark_eV": -9.0, "upper_mark_eV": -8.5}, "Re 5d": {"electrons_per_atom": 6.1, "centre_eV": -1.16, "lower_mark_eV": -1.8, "upper_mark_eV": -0.2}, "H 1s": {"electrons_per_atom": 1.2, "centre_eV": -1.16, "lower_mark_eV": -4.1, "upper_mark_eV": -0.2}}, "shares_within_0.3_eV_of_the_valence_band_top_percent": {"H 1s": 64, "Re 5d": 31, "the rest": 5}, "shares_within_0.3_eV_of_the_conduction_band_bottom_percent": {"H 1s": 33, "Re 5d": 24, "the rest": 44}, "shares_of_the_highest_filled_state_percent": {"H 1s": 76, "Re 5d": 20, "the rest": 4}, "shares_of_the_lowest_empty_state_percent": {"H 1s": 15, "Re 5d": 13, "the rest": 72}}, "ground_state": {"method": "r²SCAN", "program": "our DFT code", "energy_above_hull_meV_per_atom": 0, "magnetic_order": "none"}, "notes_on_the_results": {"notes": ["The highest energy at which Rb 4p holds most of the states is −8.45 eV, and the next band begins 3.00 eV above that.", "The rest of the states lies in shells that aren't named, such as most elements' outer s, or in no orbital, as between the atoms. At the conduction-band bottom it is so large that the named shells are a poor description. Most metals' empty p shells aren't projected on, so their neighbours' counts and shares take in part of that weight."]}, "run_times": {"this_property": ["Our DFT code, r²SCAN single point with density of states (36 atoms, 45 k-points, 490-point k-mesh for the density of states): 37 s on 16 vCPUs (Intel Xeon)."]}}